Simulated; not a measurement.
{"material": "F-43m CuBr(110) on Pmc2₁ AlGaN₂(100) [wurtzite (11-20)]", "family": "junctions of semiconductors and insulators", "design": {"substrate": "AlGaN2", "film": "CuBr", "fit": 1}, "method": "One abrupt interface between two stoichiometric slabs in vacuum, at 0 K, with the film strained to the substrate. Indices are on the axes of each space group's standard setting. Each crystal was relaxed beforehand in r²SCAN+rVV10 in VASP. The learned potential PET-MAD ranked its faces and endings, and with D3 chose the arrangement, and but for magnetic metals and some other magnets set the film's thinning and inner displacements and each slab's far face, which DFT holds as they are. r²SCAN+rVV10 in our DFT code (PAW, 480 eV, dipole correction) relaxed up to 6 Å on each side of the interface, and the same atoms of each slab alone, for up to three pairs of endings. The values are those of the pair with the highest work of separation less the cost of its two cuts, which is the potential's less what the bare slabs gain in DFT. Band edges are those of the unstrained bulk crystals in HSE06, plus any spin–orbit shift from r²SCAN in VASP, lined up by the atoms' potentials in each slab's middle, and followed to the interface along any field there.", "check_against_measurements": {"summary": "The valence offsets were compared with published measurements on 103 pairs, whatever face was measured, and the conduction offsets on 40, many of them derived from measured gaps. They were 0.91 and 0.93 eV off (root mean square). Half of the valence offsets were within 0.38 eV, but 19 missed by over 1 eV, and the worst by 3.9 eV. Sorted afterwards, those with a face that is said to be made neutral by a partly filled plane, or with a warning of a field, did no better than predicting no change, and those with a gap of over 6 eV were about 1.2 eV off. The work and the dipole are unchecked. About a fifth of the library was added after this comparison: most of its magnets, ordered alloys and semimetals, every crystal of over 24 atoms, and those with Pr, Nd or a noble gas.", "properties": {"valence offset": {"bar": "missed, with a mean error in a change of 0.92 eV, against a bar of 0.35 and 1.76 for predicting no change", "least_change_taken_as_resolved": "0.95 eV"}, "conduction offset": {"bar": "missed, with a mean error in a change of 0.70 eV, against a bar of 0.35 and 1.42 for predicting no change", "least_change_taken_as_resolved": "0.95 eV"}}}, "known_limit": "Our DFT code often warns that a k-mesh, which is shifted off Γ, lacks the crystal's symmetry. For 107 bulk crystals with that warning, the HSE06 gaps were within 0.1 eV of VASP's. Its effect on the slabs is untested.", "warnings": ["Under this face, AlGaN₂'s ordered cell has planes with unlike shares of Ga and Al, where a random alloy's are alike. So its bare levels and the values belong to this ordering and ending, and needn't be the alloy's.", "AlGaN₂ is a small ordered cell, which stands for a crystal whose mixed atoms are usually disordered. Its gap and band edges may differ from a random one's by a few tenths of an eV.", "Nothing tests how far the two crystals would react in time, or whether this interface could be grown. Other faces, endings or oxygen contents can give very different values."], "caution": "Some of these results are doubtful; see the notes after them.", "substrate": {"formula": "AlGaN2", "space_group": "Pmc2_1", "lattice_lengths_A": [3.141, 5.435, 5.088], "face": "(100)", "cells_in_the_ending": 1, "outer_planes_before_relaxing": "Al₂N₂, Ga₂N₂ at 1.6 Å", "on_the_relaxed_bare_face": "each element's outermost atom lies at a depth of 0.0 Å for N, 0.2 Å for Al and 1.5 Å for Ga", "hse06_gap_eV": 4.39, "r2scan_rvv10_gap_without_spin_orbit_coupling_eV": 3.55, "spin_orbit_coupling_included": true, "bare_ionisation_energy_eV": 6.69, "bare_electron_affinity_eV": 2.3}, "film": {"formula": "CuBr", "space_group": "F-43m", "lattice_lengths_A": [5.624, 5.624, 5.624], "face": "(110)", "cells_in_the_ending": 1, "outer_planes_before_relaxing": "CuBr, CuBr at 2.0 Å", "on_the_relaxed_bare_face": "each element's outermost atom lies at a depth of 0.0 Å for Br and 1.3 Å for Cu", "note": "The lattice lengths are the unstrained crystal's, and the bare levels the strained film's.", "hse06_gap_eV": 2.19, "r2scan_rvv10_gap_without_spin_orbit_coupling_eV": 0.88, "spin_orbit_coupling_included": true, "bare_ionisation_energy_eV": 5.79, "bare_electron_affinity_eV": 3.61}, "fit": "4 cells of CuBr(110) on 3 of AlGaN₂(100), with [001] along [010], in 83.0 Å² and 240 atoms; the film is strained by −3.4% and −4.0% in the plane and +4.3% along its normal", "values": {"valence_offset_eV": 0.84, "conduction_offset_eV": -1.36, "work_of_separation_J_per_m2": 0.88, "shortest_distance_across_A": 1.92, "interface_dipole_eV": -0.06, "alignment": "straddling (type I), with the lower conduction edge in CuBr and the higher valence edge in CuBr"}, "standard_errors": {}, "definitions": {"valence_offset_eV": "The film's valence edge less the substrate's.", "conduction_offset_eV": "The film's conduction edge less the substrate's.", "work_of_separation_J_per_m2": "The energy to part the interface into two relaxed slabs, with the film still strained.", "shortest_distance_across_A": "The shortest distance between an atom of the substrate and one of the film.", "interface_dipole_eV": "How far joining raises the film's levels against the substrate's, from where a common vacuum level puts them."}, "search": ["the learned potential PET-MAD, with D3's dispersion, relaxed 32 placings of 2 pairs of endings, and has a work of separation of 0.94 J/m² for this one", "AlGaN₂ ends, before relaxing and in one cell of its face, in Al₂N₂, Ga₂N₂ at 1.6 Å", "CuBr ends, before relaxing and in one cell of its face, in CuBr, CuBr at 2.0 Å", "AlGaN₂'s indices are on its ordered cell's axes, and its (100) is the (11-20) face of its parent wurtzite"], "other_endings": ["in the same DFT with AlGaN₂ ending in Ga₂N₂, Al₂N₂ at 1.6 Å, which ranks 0.08 J/m² behind: valence offset +1.57 eV, conduction offset −0.63 eV, dipole +0.39 eV and work of separation 0.80 J/m², with a bare ionisation energy of 6.97 eV for AlGaN₂ and Cu–N nearest across (its joined cell's furthest atom, of Cu, moved 2.07 Å; less sure, for a rearranged joined cell and a rearranged bare slab)"], "bonding": "shortest distance across 1.92 Å (Cu–N, the film's atom first); contacts within 1.17 times their covalent radii and 0.7 Å of both atoms' shortest: Cu–N 4.8 per nm² at 1.92–1.96 Å, Cu–Al 2.4 per nm² at 2.54–2.60 Å, Br–Al 3.6 per nm² at 2.57–2.64 Å", "structure": {"cell_A": [[0.0, 5.435, 0.0], [-15.263, 0.0, 0.0], [0.0, 0.0, 56.0]], "symbols": "Ga Ga N N Al Al N N Ga Ga N N Al Al N N Ga Ga N N Al Al N N Ga Ga N N Al Al N N Ga Ga N N Al Al N N Ga Ga N N Al Al N N Ga Ga N N Al Al N N Ga Ga N N Al Al N N Ga Ga N N Al Al N N Ga Ga N N Al Al N N Ga Ga N N Al Al N N Ga Ga N N Al Al N N Ga Ga N N Al Al N N Ga Ga N N Al Al N N Ga Ga N N Al Al N N Ga Ga N N Al Al N N Ga Ga N N Al Al N N Ga Ga N N Al Al N N Cu Br Cu Br Cu Br Cu Br Cu Br Cu Br Cu Br Cu Br Cu Br Cu Br Cu Br Cu Br Cu Br Cu Br Cu Br Cu Br Cu Br Cu Br Cu Br Cu Br Cu Br Cu Br Cu Br Cu Br Cu Br Cu Br Cu Br Cu Br Cu Br Cu Br Cu Br Cu Br Cu Br Cu Br Cu Br Cu Br Cu Br Cu Br Cu Br Cu Br Cu Br Cu Br Cu Br Cu Br Cu Br Cu Br Cu Br Cu Br", "substrate_atoms": 144, "positions_from_the_learned_potential_A": [[-5.21, 4.7, 7.18], [-7.75, 0.74, 7.18], [-7.02, 4.48, 7.0], [-9.56, 0.95, 7.0], [-7.63, 3.6, 8.51], [-5.08, 1.84, 8.51], [-9.52, 3.59, 8.53], [-6.97, 1.85, 8.53], [-5.09, 4.53, 10.13], [-7.63, 0.91, 10.13], [-7.05, 4.48, 10.11], [-9.6, 0.95, 10.11], [-7.63, 3.62, 11.68], [-5.09, 1.82, 11.68], [-9.53, 3.58, 11.68], [-6.98, 1.85, 11.68], [-5.09, 4.52, 13.25], [-7.63, 0.92, 13.25], [-7.05, 4.49, 13.25], [-9.6, 0.94, 13.25], [-7.63, 3.62, 14.82], [-5.09, 1.82, 14.82], [-9.52, 3.58, 14.82], [-6.98, 1.85, 14.82], [-5.09, 4.52, 16.39], [-7.63, 0.92, 16.39], [-7.05, 4.49, 16.39], [-9.6, 0.94, 16.39], [-7.63, 3.62, 17.96], [-5.09, 1.82, 17.96], [-9.52, 3.58, 17.96], [-6.98, 1.85, 17.96], [-5.09, 4.52, 19.53], [-7.63, 0.92, 19.53], [-7.05, 4.5, 19.53], [-9.59, 0.94, 19.54], [-7.63, 3.63, 21.1], [-5.09, 1.81, 21.07], [-9.53, 3.59, 21.14], [-6.99, 1.86, 21.09], [-5.09, 4.53, 22.68], [-7.62, 0.95, 22.71], [-7.04, 4.54, 22.67], [-9.59, 0.92, 22.68], [-7.63, 3.59, 24.15], [-5.19, 1.92, 24.0], [-9.46, 3.54, 24.25], [-6.95, 1.93, 24.18], [-0.12, 4.7, 7.18], [-2.66, 0.74, 7.18], [-1.93, 4.48, 7.0], [-4.47, 0.95, 7.0], [-2.54, 3.6, 8.51], [-15.26, 1.84, 8.51], [-4.43, 3.59, 8.53], [-1.88, 1.85, 8.53], [-0.0, 4.53, 10.13], [-2.55, 0.91, 10.13], [-1.97, 4.48, 10.11], [-4.51, 0.95, 10.11], [-2.55, 3.62, 11.68], [-0.0, 1.82, 11.68], [-4.44, 3.58, 11.68], [-1.89, 1.85, 11.68], [-0.0, 4.52, 13.25], [-2.55, 0.92, 13.25], [-1.96, 4.49, 13.25], [-4.51, 0.94, 13.25], [-2.54, 3.62, 14.82], [-0.0, 1.82, 14.82], [-4.43, 3.58, 14.82], [-1.89, 1.85, 14.82], [-0.0, 4.52, 16.39], [-2.55, 0.92, 16.39], [-1.96, 4.49, 16.39], [-4.51, 0.94, 16.39], [-2.54, 3.62, 17.96], [-0.0, 1.82, 17.96], [-4.43, 3.58, 17.96], [-1.89, 1.85, 17.96], [-15.26, 4.52, 19.53], [-2.54, 0.91, 19.53], [-1.95, 4.5, 19.52], [-4.5, 0.93, 19.52], [-2.55, 3.61, 21.07], [-0.01, 1.82, 21.09], [-4.44, 3.58, 21.1], [-1.89, 1.85, 21.09], [-0.03, 4.52, 22.66], [-2.53, 0.92, 22.7], [-1.96, 4.52, 22.63], [-4.49, 0.91, 22.65], [-2.55, 3.49, 24.06], [-0.06, 1.84, 24.16], [-4.36, 3.52, 24.16], [-1.84, 1.85, 24.18], [-10.3, 4.7, 7.18], [-12.84, 0.74, 7.18], [-12.1, 4.48, 7.0], [-14.65, 0.95, 7.0], [-12.72, 3.6, 8.51], [-10.17, 1.84, 8.51], [-14.61, 3.59, 8.53], [-12.06, 1.85, 8.53], [-10.18, 4.53, 10.13], [-12.72, 0.91, 10.13], [-12.14, 4.48, 10.11], [-14.68, 0.95, 10.11], [-12.72, 3.62, 11.68], [-10.18, 1.82, 11.68], [-14.61, 3.58, 11.68], [-12.07, 1.85, 11.68], [-10.18, 4.52, 13.25], [-12.72, 0.92, 13.25], [-12.14, 4.49, 13.25], [-14.68, 0.94, 13.25], [-12.72, 3.62, 14.82], [-10.18, 1.82, 14.82], [-14.61, 3.58, 14.82], [-12.06, 1.85, 14.82], [-10.18, 4.52, 16.39], [-12.72, 0.92, 16.39], [-12.14, 4.49, 16.39], [-14.68, 0.94, 16.39], [-12.72, 3.62, 17.96], [-10.18, 1.82, 17.96], [-14.61, 3.58, 17.96], [-12.06, 1.85, 17.96], [-10.16, 4.52, 19.54], [-12.72, 0.92, 19.53], [-12.13, 4.5, 19.53], [-14.67, 0.94, 19.53], [-12.71, 3.63, 21.07], [-10.17, 1.81, 21.1], [-14.6, 3.58, 21.11], [-12.06, 1.86, 21.11], [-10.17, 4.52, 22.73], [-12.73, 0.94, 22.69], [-12.13, 4.55, 22.67], [-14.66, 0.92, 22.67], [-12.87, 3.56, 24.01], [-10.2, 1.88, 24.12], [-14.67, 3.56, 24.24], [-12.02, 1.98, 24.17], [-14.21, 1.9, 47.68], [-12.31, 2.57, 49.0], [-12.31, 3.47, 46.82], [-14.22, 5.16, 46.68], [-14.22, 1.4, 45.05], [-12.31, 2.77, 44.52], [-12.32, 4.22, 42.62], [-14.22, 0.26, 42.62], [-14.22, 1.5, 40.55], [-12.32, 2.98, 40.55], [-12.32, 4.22, 38.47], [-14.22, 0.26, 38.47], [-14.22, 1.5, 36.4], [-12.32, 2.98, 36.4], [-12.32, 4.22, 34.33], [-14.22, 0.26, 34.32], [-14.22, 1.5, 32.25], [-12.32, 2.98, 32.25], [-12.32, 5.32, 31.62], [-14.22, 0.3, 30.15], [-13.69, 1.74, 28.27], [-12.3, 3.63, 28.03], [-12.16, 2.29, 26.08], [-14.23, 0.63, 26.14], [-2.77, 1.9, 47.68], [-0.86, 2.57, 49.0], [-0.86, 3.47, 46.82], [-2.77, 5.16, 46.68], [-2.78, 1.4, 45.05], [-0.87, 2.77, 44.52], [-0.87, 4.22, 42.62], [-2.78, 0.26, 42.62], [-2.78, 1.5, 40.55], [-0.87, 2.98, 40.55], [-0.87, 4.22, 38.47], [-2.78, 0.26, 38.47], [-2.78, 1.5, 36.4], [-0.87, 2.98, 36.4], [-0.87, 4.22, 34.33], [-2.78, 0.26, 34.32], [-2.78, 1.5, 32.25], [-0.87, 2.98, 32.25], [-0.86, 4.16, 30.12], [-2.78, 0.16, 30.26], [-2.49, 1.42, 28.15], [-0.66, 2.91, 28.15], [-0.58, 4.19, 25.66], [-2.61, 5.15, 26.42], [-6.58, 1.9, 47.68], [-4.68, 2.57, 49.0], [-4.68, 3.47, 46.82], [-6.59, 5.16, 46.68], [-6.59, 1.4, 45.05], [-4.68, 2.77, 44.52], [-4.68, 4.22, 42.62], [-6.59, 0.26, 42.62], [-6.59, 1.5, 40.55], [-4.68, 2.98, 40.55], [-4.68, 4.22, 38.47], [-6.59, 0.26, 38.47], [-6.59, 1.5, 36.4], [-4.68, 2.98, 36.4], [-4.68, 4.22, 34.33], [-6.59, 0.26, 34.32], [-6.59, 1.5, 32.25], [-4.68, 2.98, 32.25], [-4.7, 4.09, 30.03], [-6.55, 0.23, 30.18], [-6.82, 1.26, 27.84], [-4.68, 2.54, 28.19], [-4.58, 3.51, 26.05], [-6.62, 4.95, 26.18], [-10.4, 1.9, 47.68], [-8.49, 2.57, 49.0], [-8.49, 3.47, 46.82], [-10.4, 5.16, 46.68], [-10.41, 1.4, 45.05], [-8.5, 2.77, 44.52], [-8.5, 4.22, 42.62], [-10.41, 0.26, 42.62], [-10.41, 1.5, 40.55], [-8.5, 2.98, 40.55], [-8.5, 4.22, 38.47], [-10.41, 0.26, 38.47], [-10.41, 1.5, 36.4], [-8.5, 2.98, 36.4], [-8.5, 4.22, 34.33], [-10.41, 0.26, 34.32], [-10.41, 1.5, 32.25], [-8.5, 2.98, 32.25], [-8.5, 4.3, 30.22], [-10.43, 0.33, 30.15], [-10.84, 1.77, 28.2], [-8.53, 2.91, 28.28], [-9.56, 3.54, 26.18], [-10.03, 0.53, 26.28]], "relaxed_positions_A": [[-5.21, 4.7, 7.18], [-7.75, 0.74, 7.18], [-7.02, 4.48, 7.0], [-9.56, 0.95, 7.0], [-7.63, 3.6, 8.51], [-5.08, 1.84, 8.51], [-9.52, 3.59, 8.53], [-6.97, 1.85, 8.53], [-5.09, 4.53, 10.13], [-7.63, 0.91, 10.13], [-7.05, 4.48, 10.11], [-9.6, 0.95, 10.11], [-7.63, 3.62, 11.68], [-5.09, 1.82, 11.68], [-9.53, 3.58, 11.68], [-6.98, 1.85, 11.68], [-5.09, 4.52, 13.25], [-7.63, 0.92, 13.25], [-7.05, 4.49, 13.25], [-9.6, 0.94, 13.25], [-7.63, 3.62, 14.82], [-5.09, 1.82, 14.82], [-9.52, 3.58, 14.82], [-6.98, 1.85, 14.82], [-5.09, 4.52, 16.39], [-7.63, 0.92, 16.39], [-7.05, 4.49, 16.39], [-9.6, 0.94, 16.39], [-7.63, 3.62, 17.96], [-5.09, 1.82, 17.96], [-9.52, 3.58, 17.96], [-6.98, 1.85, 17.96], [-5.1, 4.52, 19.53], [-7.63, 0.92, 19.53], [-7.06, 4.5, 19.53], [-9.59, 0.94, 19.54], [-7.63, 3.63, 21.11], [-5.1, 1.81, 21.08], [-9.53, 3.59, 21.14], [-6.99, 1.86, 21.09], [-5.09, 4.52, 22.69], [-7.62, 0.95, 22.72], [-7.04, 4.53, 22.67], [-9.59, 0.92, 22.68], [-7.61, 3.57, 24.16], [-5.16, 1.91, 24.04], [-9.44, 3.54, 24.25], [-6.93, 1.92, 24.18], [-0.12, 4.7, 7.18], [-2.66, 0.74, 7.18], [-1.93, 4.48, 7.0], [-4.47, 0.95, 7.0], [-2.54, 3.6, 8.51], [-15.26, 1.84, 8.51], [-4.43, 3.59, 8.53], [-1.88, 1.85, 8.53], [-0.0, 4.53, 10.13], [-2.55, 0.91, 10.13], [-1.97, 4.48, 10.11], [-4.51, 0.95, 10.11], [-2.55, 3.62, 11.68], [-0.0, 1.82, 11.68], [-4.44, 3.58, 11.68], [-1.89, 1.85, 11.68], [-0.0, 4.52, 13.25], [-2.55, 0.92, 13.25], [-1.96, 4.49, 13.25], [-4.51, 0.94, 13.25], [-2.54, 3.62, 14.82], [-0.0, 1.82, 14.82], [-4.43, 3.58, 14.82], [-1.89, 1.85, 14.82], [-0.0, 4.52, 16.39], [-2.55, 0.92, 16.39], [-1.96, 4.49, 16.39], [-4.51, 0.94, 16.39], [-2.54, 3.62, 17.96], [-0.0, 1.82, 17.96], [-4.43, 3.58, 17.96], [-1.89, 1.85, 17.96], [-15.26, 4.52, 19.53], [-2.55, 0.91, 19.53], [-1.95, 4.49, 19.52], [-4.5, 0.93, 19.52], [-2.55, 3.61, 21.07], [-0.01, 1.82, 21.1], [-4.44, 3.58, 21.1], [-1.89, 1.85, 21.08], [-0.03, 4.53, 22.67], [-2.53, 0.91, 22.7], [-1.96, 4.51, 22.62], [-4.49, 0.91, 22.65], [-2.53, 3.49, 24.08], [-0.06, 1.85, 24.16], [-4.34, 3.52, 24.15], [-1.84, 1.84, 24.18], [-10.3, 4.7, 7.18], [-12.84, 0.74, 7.18], [-12.1, 4.48, 7.0], [-14.65, 0.95, 7.0], [-12.72, 3.6, 8.51], [-10.17, 1.84, 8.51], [-14.61, 3.59, 8.53], [-12.06, 1.85, 8.53], [-10.18, 4.53, 10.13], [-12.72, 0.91, 10.13], [-12.14, 4.48, 10.11], [-14.68, 0.95, 10.11], [-12.72, 3.62, 11.68], [-10.18, 1.82, 11.68], [-14.61, 3.58, 11.68], [-12.07, 1.85, 11.68], [-10.18, 4.52, 13.25], [-12.72, 0.92, 13.25], [-12.14, 4.49, 13.25], [-14.68, 0.94, 13.25], [-12.72, 3.62, 14.82], [-10.18, 1.82, 14.82], [-14.61, 3.58, 14.82], [-12.06, 1.85, 14.82], [-10.18, 4.52, 16.39], [-12.72, 0.92, 16.39], [-12.14, 4.49, 16.39], [-14.68, 0.94, 16.39], [-12.72, 3.62, 17.96], [-10.18, 1.82, 17.96], [-14.61, 3.58, 17.96], [-12.06, 1.85, 17.96], [-10.17, 4.52, 19.55], [-12.72, 0.92, 19.54], [-12.13, 4.5, 19.53], [-14.67, 0.94, 19.54], [-12.71, 3.64, 21.09], [-10.17, 1.81, 21.11], [-14.6, 3.59, 21.11], [-12.06, 1.87, 21.12], [-10.16, 4.51, 22.75], [-12.73, 0.95, 22.7], [-12.13, 4.55, 22.68], [-14.66, 0.93, 22.67], [-12.86, 3.58, 24.06], [-10.19, 1.88, 24.13], [-14.66, 3.57, 24.26], [-12.01, 1.99, 24.18], [-14.2, 1.9, 47.72], [-12.3, 2.57, 49.04], [-12.3, 3.47, 46.85], [-14.21, 5.15, 46.72], [-14.21, 1.39, 45.08], [-12.3, 2.76, 44.55], [-12.31, 4.21, 42.66], [-14.21, 0.26, 42.66], [-14.21, 1.49, 40.58], [-12.31, 2.98, 40.58], [-12.31, 4.21, 38.51], [-14.21, 0.26, 38.51], [-14.21, 1.49, 36.44], [-12.31, 2.98, 36.43], [-12.31, 4.21, 34.36], [-14.21, 0.26, 34.36], [-14.21, 1.49, 32.29], [-12.31, 2.98, 32.29], [-12.32, 5.29, 31.6], [-14.22, 0.32, 30.18], [-13.71, 1.74, 28.27], [-12.3, 3.64, 28.07], [-12.13, 2.29, 26.11], [-14.22, 0.63, 26.16], [-2.76, 1.9, 47.72], [-0.85, 2.57, 49.04], [-0.85, 3.47, 46.85], [-2.76, 5.15, 46.72], [-2.77, 1.39, 45.08], [-0.86, 2.76, 44.55], [-0.86, 4.21, 42.66], [-2.77, 0.26, 42.66], [-2.77, 1.49, 40.58], [-0.86, 2.98, 40.58], [-0.86, 4.21, 38.51], [-2.77, 0.26, 38.51], [-2.77, 1.49, 36.44], [-0.86, 2.98, 36.43], [-0.86, 4.21, 34.36], [-2.77, 0.26, 34.36], [-2.77, 1.49, 32.29], [-0.86, 2.98, 32.29], [-0.87, 4.16, 30.15], [-2.79, 0.15, 30.3], [-2.47, 1.4, 28.19], [-0.67, 2.92, 28.17], [-0.6, 4.24, 25.66], [-2.62, 5.18, 26.45], [-6.57, 1.9, 47.72], [-4.67, 2.57, 49.04], [-4.67, 3.47, 46.85], [-6.58, 5.15, 46.72], [-6.58, 1.39, 45.08], [-4.67, 2.76, 44.55], [-4.68, 4.21, 42.66], [-6.58, 0.26, 42.66], [-6.58, 1.49, 40.58], [-4.68, 2.98, 40.58], [-4.68, 4.21, 38.51], [-6.58, 0.26, 38.51], [-6.58, 1.49, 36.44], [-4.68, 2.98, 36.43], [-4.68, 4.21, 34.36], [-6.58, 0.26, 34.36], [-6.58, 1.49, 32.29], [-4.68, 2.98, 32.29], [-4.7, 4.06, 30.04], [-6.55, 0.22, 30.22], [-6.78, 1.23, 27.87], [-4.67, 2.53, 28.2], [-4.59, 3.51, 26.06], [-6.65, 4.95, 26.21], [-10.39, 1.9, 47.72], [-8.48, 2.57, 49.04], [-8.48, 3.47, 46.85], [-10.39, 5.15, 46.72], [-10.4, 1.39, 45.08], [-8.49, 2.76, 44.55], [-8.49, 4.21, 42.66], [-10.4, 0.26, 42.66], [-10.4, 1.49, 40.58], [-8.49, 2.98, 40.58], [-8.49, 4.21, 38.51], [-10.4, 0.26, 38.51], [-10.4, 1.49, 36.44], [-8.49, 2.98, 36.43], [-8.49, 4.21, 34.36], [-10.4, 0.26, 34.36], [-10.4, 1.49, 32.29], [-8.49, 2.98, 32.29], [-8.49, 4.26, 30.22], [-10.41, 0.33, 30.17], [-10.85, 1.77, 28.23], [-8.54, 2.86, 28.28], [-9.57, 3.52, 26.19], [-10.12, 0.49, 26.29]], "largest_force_eV_per_A": 0.042}, "notes_on_the_results": {"warnings": ["The joined cell has rearranged, moving an atom of Cu in CuBr by 1.9 Å, and another search could end elsewhere.", "Alone, the slab of CuBr has rearranged, moving an atom of Cu by 1.2 Å. Its bare levels are that slab's, and the work is measured against it."]}, "run_times": ["structure search with the learned potential PET-MAD and D3 (240 atoms): 614 s on 16 vCPUs (Intel Xeon).", "r²SCAN+rVV10 potentials and edges of a bulk crystal in our DFT code, 2 runs (2 to 8 atoms): 5 to 6 s each on 16 vCPUs (AMD EPYC).", "HSE06 band edges of a bulk crystal in our DFT code, 2 runs (2 to 8 atoms): 6 to 7 s each on 16 vCPUs (AMD EPYC).", "r²SCAN+rVV10 relaxation of a slab in our DFT code, 5 runs (96 to 240 atoms): 160 to 2,698 s each on 16 vCPUs (AMD EPYC, Intel Xeon).", "r²SCAN+rVV10 single point of a slab in our DFT code, 5 runs (96 to 240 atoms): 92 to 873 s each on 16 vCPUs (Intel Xeon)."]}